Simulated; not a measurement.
{"formula": "RbPb2Cl5", "space_group": "Pbam", "property": "relaxed structure and ground state", "method": {"name": "B3LYP", "program": "dft", "in_general": "The crystal is relaxed with density functional theory in a plane-wave PAW code, using B3LYP, a hybrid functional that was fitted to molecules, with a fifth of exact exchange, with spin. DFT starts from a learned potential's guess (PET-MAD or PET-OMat) where that lies near the starting structure, and from the starting structure too where the guess goes far. A few collinear magnetic orders are tried wherever a moment survives, and the relaxation keeps the starting symmetry unless such an order lowers it. All this is at 0 K, for perfectly ordered crystals, without zero-point energy, spin–orbit coupling, a Hubbard U or long-range dispersion forces. Here r²SCAN relaxes each crystal first and searches its magnetic orders. B3LYP then relaxes it again on a coarser k-mesh, and its energy is corrected to the usual mesh by the change that r²SCAN shows between the two. In HSE06, where we tested it, that leaves an error of about 2 meV per atom in an insulator, and up to 20 in a metal. Where both functionals give a crystal no moments and a gap of over 0.15 eV, and r²SCAN shows that the coarser mesh displaces its structure, that is corrected in the same way.", "caveats": ["Spin–orbit coupling, which is left out, may narrow this gap. In our tests on 186 insulators with lead, pooled over methods from PBE and r²SCAN to hybrids and G₀W₀, it took 0.3 eV off the gap in the median, and up to 1.4."]}, "values": {"volume_Å3_per_atom": 34.99, "density_g_per_cm3": 4.02, "formation_energy_eV_per_atom": -1.552, "band_gap_eV": 4.79, "least_direct_gap_eV": 4.88, "magnetic_order": "none"}, "structure": {"cell": {"a": 9.744, "b": 12.755, "c": 9.01}, "sites": [["Rb", "4g", 0.0974, 0.3314, 0], ["Pb", "4e", 0, 0, 0.2376], ["Pb", "4h", 0.0675, 0.665, 0.5], ["Cl", "4f", 0, 0.5, 0.2888], ["Cl", "4g", 0.1751, 0.0609, 0], ["Cl", "4h", 0.1608, 0.1063, 0.5], ["Cl", "8i", 0.132, 0.7956, 0.2388]], "relaxed_in": "B3LYP", "starting_structure": "a guess, made by putting other elements into another crystal's structure, and relaxing or resizing it with learned potentials", "before_relaxation": {"space_group": "P2_1/c", "cell": {"a": 9.014, "b": 8.106, "c": 12.666, "beta": 90.12}, "sites": [["Rb", "4e", 0.0114, 0.0579, 0.3317], ["Pb", "4e", 0.2475, 0.5637, 0.4949], ["Pb", "4e", 0.4895, 0.0015, 0.6751], ["Cl", "4e", 0.0392, 0.1801, 0.0738], ["Cl", "4e", 0.2688, 0.1462, 0.8108], ["Cl", "4e", 0.2717, 0.6862, 0.7178], ["Cl", "4e", 0.2874, 0.5456, 0.9974], ["Cl", "4e", 0.4582, 0.1634, 0.1008]]}}, "notes_on_the_results": {"notes": ["Relaxed RbPb₂Cl₅: space group Pbam, 32 atoms in the primitive cell, 34.99 Å³ per atom, 4.02 g/cm³", "The crystal began in space group P2_1/c with 32 atoms in the primitive cell, and ended within 0.03 Å of this higher symmetry.", "Neighbours: Rb has 8 Cl at 3.43 to 3.67 Å [1 more Cl at 4.34 Å]. Pb1 has 6 Cl (2 at 2.85, 2 at 2.91 and 2 at 3.14 Å) [PbCl₆ octahedron, uneven bonds, angles 80 to 99°]. Pb2 has 5 Cl (1 at 2.75, 2 at 2.91 and 2 at 2.95 Å) [PbCl₅ square pyramid]. Cl1, Cl2 and Cl4 have 2 Pb at 2.85 to 2.95 Å (98 to 114° apart) and 2 Rb at 3.43 to 3.67 Å. Cl3 has 3 Pb (1 at 2.75 and 2 at 3.14 Å).", "Formation energy: −1.552 eV per atom, from bcc Rb (space group Im-3m), fcc Pb (space group Fm-3m) and Cl₂ molecules.", "Magnetism: no moments.", "r²SCAN had relaxed the crystal to 28.68 Å³ per atom.", "Band gap (B3LYP): 4.79 eV, indirect, from Γ to the zone-boundary point k = (0.5, 0.5, 0). The least direct gap is 4.88 eV, at Γ. Spin–orbit coupling, which is left out, may narrow this gap. In our tests on 186 insulators with lead, pooled over methods from PBE and r²SCAN to hybrids and G₀W₀, it took 0.3 eV off the gap in the median, and up to 1.4. On this structure r²SCAN's gap is 3.88 eV, and its least direct gap is 3.97 eV. Here k is in the reciprocal axes of the conventional cell."]}, "run_times": {"this_calculation": ["The learned potential PET-MAD, first guess at the structure, which DFT may not use (32 atoms): 14 s on 4 vCPUs (AMD EPYC).", "r²SCAN single point, 2 runs (32 atoms): 25 s (12 k-points, spin-polarised) and 27 s (36 k-points) on 16 vCPUs (Intel Xeon).", "r²SCAN single point (32 atoms, 4 k-points): 16 s on 4 vCPUs (AMD EPYC).", "r²SCAN relaxation, 2 runs (32 atoms): 11 s (12 k-points, 5 steps) and 36 s (48 k-points, 2 steps) on 16 vCPUs.", "B3LYP relaxation (32 atoms, 4 k-points, 10 steps): 2.5 min on 16 vCPUs (AMD EPYC).", "B3LYP relaxation (32 atoms, 4 k-points, 2 steps): 24 s on 32 vCPUs (AMD EPYC).", "r²SCAN single point with band energies, 2 runs (32 atoms, 8 k-points): 19 s (bands at 19 k-points) and 21 s (bands at 50 k-points) on 16 vCPUs (AMD EPYC).", "B3LYP single point with band energies (32 atoms, 4 k-points, bands at 3 k-points): 32 s on 32 vCPUs (AMD EPYC).", "Together these used 1.8 vCPU-hours."]}}